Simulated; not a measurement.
{"material": "amorphous Si₈₁Mg₁₉ oxynitride with 18% N", "family": "silicate, aluminate and oxynitride glasses", "design": {"Al": 0, "Mg": 19, "Sr": 0, "La": 0, "Y": 0, "Sc": 0, "Ta": 0, "Ti": 0, "nitrogen": 18}, "nominal_atomic_percent": {"Si": 30.45, "Mg": 7.14, "O": 51.18, "N": 11.23}, "method": "One small cell of this glass, which a learned potential quenched from the melt. r²SCAN in the DFT code relaxed the atoms without spin, in a cell whose volume the potential had set, and HSE06 was run on the result. A gap lies between a cell's highest filled and lowest empty levels at Γ, so tail and defect states count. The formation energy is from the elements' crystals and O₂ and N₂ molecules, with no correction. The quench is many orders of magnitude faster than any real melt's, and the glass has no hydrogen or pores, so a deposited film may be denser or lighter. This composition may crystallise, unmix or lose nitrogen when it is really melted.", "check_against_measurements": "None of these values has been checked against measurements.", "atoms_in_the_cell": {"Mg": 5, "N": 10, "O": 42, "Si": 26}, "shows_crystalline_order": false, "formation_energy_ev_per_atom": -2.503, "r2scan_gap_ev": 3.545, "hse06_gap_ev": 4.464, "relaxation": {"converged": true, "steps": 10, "energy_change_ev": -0.117, "largest_force_left_ev_per_angstrom": 0.013}, "structure_from_the_learned_potential": {"cubic_cell_side_angstrom": 10.329, "positions_angstrom": {"Mg": [[7.009, 9.743, 5.504], [0.056, 10.232, 6.412], [4.521, 8.819, 3.177], [3.09, 6.113, 3.114], [2.605, 1.536, 9.169]], "N": [[0.319, 8.269, 3.807], [1.815, 9.24, 6.14], [5.464, 7.005, 2.631], [9.279, 7.222, 1.173], [9.54, 1.756, 0.586], [1.564, 6.216, 9.571], [10.315, 4.565, 1.307], [3.534, 0.831, 0.491], [6.815, 0.756, 7.026], [3.656, 4.614, 8.638]], "O": [[9.43, 2.851, 3.257], [8.582, 9.616, 10.245], [1.688, 5.874, 6.898], [2.543, 4.618, 4.076], [2.932, 3.363, 6.417], [3.413, 7.427, 7.763], [9.688, 5.107, 7.851], [9.089, 1.613, 5.804], [8.144, 5.175, 10.055], [8.497, 2.676, 8.411], [8.885, 9.099, 5.72], [1.776, 2.064, 4.616], [9.558, 0.622, 8.094], [7.213, 5.563, 7.414], [2.372, 10.17, 3.479], [2.812, 4.846, 1.137], [1.318, 2.1, 2.087], [0.45, 4.04, 5.641], [4.373, 1.925, 7.989], [7.996, 3.874, 5.464], [6.013, 1.305, 1.672], [1.452, 6.869, 1.866], [7.956, 7.482, 3.935], [3.814, 2.007, 2.838], [4.299, 8.516, 0.743], [3.078, 7.847, 4.047], [4.736, 3.284, 0.541], [9.702, 6.494, 5.658], [6.32, 5.664, 4.79], [4.469, 9.773, 6.785], [6.766, 7.807, 0.314], [0.268, 9.531, 1.478], [0.98, 2.421, 8.946], [2.851, 9.707, 8.802], [7.192, 1.85, 4.028], [8.286, 0.143, 2.401], [4.974, 5.949, 0.157], [5.396, 10.071, 9.167], [5.513, 3.859, 6.586], [8.558, 7.371, 8.808], [6.04, 9.906, 3.762], [7.731, 5.352, 2.412]], "Si": [[9.282, 0.132, 1.111], [1.968, 3.611, 5.143], [6.763, 4.76, 6.066], [8.317, 8.026, 10.279], [2.553, 6.073, 8.275], [8.518, 2.618, 4.582], [10.241, 2.871, 1.805], [1.882, 8.863, 4.464], [8.388, 5.764, 8.532], [0.236, 7.993, 2.078], [9.313, 7.819, 4.806], [8.289, 1.46, 7.31], [6.852, 6.37, 3.404], [8.836, 5.522, 1.193], [6.846, 0.715, 2.915], [0.208, 5.39, 6.512], [2.319, 1.475, 3.212], [1.366, 5.595, 0.727], [4.039, 9.792, 10.042], [4.026, 4.649, 0.009], [4.505, 1.872, 1.353], [4.17, 3.512, 7.402], [3.076, 8.964, 7.275], [5.414, 7.266, 0.966], [5.324, 0.525, 7.728], [9.814, 1.968, 9.192]]}}, "structure_relaxed_by_dft": {"cubic_cell_side_angstrom": 10.329, "positions_angstrom": {"Mg": [[7.068, 9.981, 5.399], [0.004, 10.104, 6.522], [4.498, 8.795, 3.127], [3.124, 6.11, 3.136], [2.616, 1.537, 9.18]], "N": [[0.315, 8.276, 3.796], [1.804, 9.225, 6.151], [5.445, 6.969, 2.619], [9.29, 7.207, 1.155], [9.556, 1.735, 0.6], [1.524, 6.269, 9.563], [10.309, 4.552, 1.3], [3.577, 0.845, 0.491], [6.818, 0.821, 7.053], [3.622, 4.626, 8.646]], "O": [[9.397, 2.805, 3.269], [8.599, 9.595, 10.212], [1.71, 5.878, 6.872], [2.574, 4.624, 4.107], [2.898, 3.354, 6.452], [3.408, 7.445, 7.79], [9.706, 5.125, 7.847], [9.13, 1.612, 5.875], [8.15, 5.197, 10.035], [8.532, 2.705, 8.445], [8.839, 9.102, 5.675], [1.763, 2.093, 4.632], [9.543, 0.619, 8.146], [7.217, 5.535, 7.395], [2.342, 10.199, 3.489], [2.806, 4.854, 1.119], [1.324, 2.129, 2.105], [0.443, 4.071, 5.631], [4.378, 1.941, 8.019], [7.915, 3.793, 5.441], [6.043, 1.373, 1.696], [1.461, 6.86, 1.876], [7.973, 7.458, 3.87], [3.81, 2.017, 2.858], [4.32, 8.528, 0.765], [3.068, 7.867, 4.046], [4.732, 3.306, 0.561], [9.7, 6.535, 5.672], [6.343, 5.67, 4.787], [4.451, 9.81, 6.787], [6.783, 7.812, 0.329], [0.287, 9.508, 1.447], [0.988, 2.429, 8.958], [2.85, 9.734, 8.809], [7.269, 1.618, 4.132], [8.279, 0.067, 2.352], [4.978, 5.962, 0.123], [5.406, 10.059, 9.165], [5.468, 3.879, 6.559], [8.546, 7.373, 8.775], [6.024, 9.854, 3.68], [7.714, 5.331, 2.37]], "Si": [[9.298, 0.1, 1.083], [1.964, 3.634, 5.157], [6.739, 4.741, 6.057], [8.328, 8.008, 10.256], [2.523, 6.09, 8.277], [8.53, 2.547, 4.619], [10.239, 2.867, 1.821], [1.868, 8.876, 4.464], [8.391, 5.764, 8.507], [0.241, 7.978, 2.069], [9.29, 7.823, 4.772], [8.299, 1.49, 7.363], [6.851, 6.351, 3.38], [8.84, 5.511, 1.177], [6.857, 0.655, 2.871], [0.213, 5.421, 6.503], [2.311, 1.5, 3.242], [1.374, 5.611, 0.711], [4.05, 9.796, 10.047], [4.03, 4.659, 0.003], [4.514, 1.897, 1.377], [4.145, 3.519, 7.419], [3.07, 8.971, 7.288], [5.424, 7.258, 0.953], [5.326, 0.535, 7.742], [9.836, 1.972, 9.214]]}}, "run_times": ["a learned potential's quench at 7 K/ps in LAMMPS, 4 melts to a run, 4 runs (397 to 404 atoms): 4,763 to 5,815 s each on 4 vCPUs (AMD EPYC).", "a learned potential's quench of 6 small cells in LAMMPS (77 atoms): 238 s on 4 vCPUs (AMD EPYC).", "r²SCAN relaxation, 6 runs (77 to 83 atoms): 16 to 68 s each on 16 vCPUs (AMD EPYC, Intel Xeon).", "r²SCAN single point, 6 runs (77 to 83 atoms): 7 to 10 s each on 16 vCPUs (AMD EPYC).", "HSE06 single point, 6 runs (77 to 83 atoms): 14 to 21 s each on 16 vCPUs (AMD EPYC)."]}